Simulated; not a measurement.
{"formula": "Sr2Ni4Ga3Sn", "space_group": "P-4m2", "property": "orbital make-up of the electronic states", "method": {"name": "r²SCAN, with Löwdin's projections of the states", "program": "our DFT code", "known_error": "In our tests on 61 crystals, our DFT code and VASP agreed within 0.05 eV on a centre and 1 point on a share nine times in ten, but another choice of orbitals often changes a share by 10 to 60% of itself, and typically moves a centre by 0.1 eV, or by 0.3 for an early metal's d and 0.7 for a metal's p."}, "notes": ["Our DFT code projects the states on free atoms' orbitals, made orthogonal by Löwdin's method, and our own script averages over energy, so counts and shares are approximate.", "A shell's centre is the mean energy of the middle 80% of its filled states, over all its element's atoms, and its marks are the means around their 10% and 90% points. Its count includes its share of the bonds, so a formally empty shell has one too.", "Energies are from the Fermi level, and states are counted down to −12 eV, or −17 for Ga 4s, Ga 4p, Sn 5s and Sn 5p. A shell may have gaps between its marks, so its centre is a mean and needn't be a level. Weight in a distant band can pull a mark far out, and the centre too.", "Densities of states are of both spins, and are converged to about 5%, except beside narrow peaks and in dips. Those at the Fermi level are averaged over about 0.1 eV, so beside a steep edge they take in its tail.", "The rest of the states lies in shells that aren't named, such as most elements' outer s, or in no orbital, as between the atoms. Most metals' empty p shells aren't projected on, so their neighbours' counts and shares take in part of that weight.", "The empty d shell of Sr is projected on for the shares, and not for the counts.", "The d shell of Sr is wide enough to take in part of the neighbours' states, so its weight at the Fermi level can be too high.", "These states are calculated without spin–orbit coupling, which would split Sn 5p."], "structure": {"cell": {"a": 4.31, "c": 9.876}, "sites": [["Sr", "2g", 0, 0.5, 0.2367], ["Ni", "1a", 0, 0, 0], ["Ni", "1b", 0.5, 0.5, 0], ["Ni", "2g", 0, 0.5, 0.6373], ["Ga", "1c", 0.5, 0.5, 0.5], ["Ga", "2g", 0, 0.5, 0.8886], ["Sn", "1d", 0, 0, 0.5]], "relaxed_in": "r²SCAN", "starting_structure": "a guess, made by putting other elements into a known structure and scaling its cell"}, "values": {"filled_shells": {"Ni 3d": {"electrons_per_atom": 9.0, "centre_eV": -1.68, "lower_mark_eV": -2.7, "upper_mark_eV": -0.9}, "Ga 4s": {"electrons_per_atom": 1.4, "centre_eV": -6.42, "lower_mark_eV": -8.3, "upper_mark_eV": -2.5}, "Ga 4p": {"electrons_per_atom": 2.5, "centre_eV": -2.53, "lower_mark_eV": -5.5, "upper_mark_eV": -0.5}, "Sn 5s": {"electrons_per_atom": 1.4, "centre_eV": -7.62, "lower_mark_eV": -9.7, "upper_mark_eV": -3.0}, "Sn 5p": {"electrons_per_atom": 3.0, "centre_eV": -3.05, "lower_mark_eV": -6.6, "upper_mark_eV": -0.5}}, "states_at_the_fermi_level_per_eV_per_atom": 0.56, "mean_states_per_eV_per_atom_in_ranges_from_the_fermi_level": {"−1.5 to 0 eV": 1.23, "−0.3 to 0 eV": 0.69, "0 to 0.3 eV": 0.49, "0 to 1.5 eV": 0.45}, "shares_at_the_fermi_level_percent": {"Ni 3d": 45, "Ga 4p": 22, "Sr 4d": 13, "Sn 5p": 9, "Ga 4s": 3, "Sn 5s": 1, "the rest": 7}, "states_at_the_fermi_level_per_eV_per_atom_of_its_element": {"Sr 4d": 0.37, "Ni 3d": 0.62, "Ga 4s": 0.063, "Ga 4p": 0.41, "Sn 5s": 0.032, "Sn 5p": 0.5}}, "ground_state": {"method": "r²SCAN", "program": "our DFT code", "energy_above_hull_meV_per_atom": 118, "magnetic_order": "none"}, "notes_on_the_results": {"notes": ["Within 1.5 eV of the Fermi level the density of states, per eV and atom and averaged over about 0.1 eV, is highest (5.20) at the lower end of that range. Within 1.5 eV of the Fermi level it is lowest (0.36) at +1.35 eV."]}, "run_times": {"this_property": ["Our DFT code, r²SCAN single point with density of states, 2 runs (10 atoms, 256 k-points, 1,575-point k-mesh for the density of states): 31 to 34 s each on 16 vCPUs (AMD EPYC).", "Of these, the runs added for the analysis of the shells (methods run: r²SCAN) used 9.1 vCPU-minutes.", "Of these, the runs added for the analysis of the Fermi level (methods run: r²SCAN) used 8.3 vCPU-minutes.", "A calculation may also rest on runs that weren't added for it."]}}